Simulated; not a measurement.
{"formula": "Ra2CuO3", "space_group": "Immm", "property": "effective masses", "method": {"name": "r²SCAN without spin–orbit coupling or phonons, as the bare bands' conductivity masses, averaged over each edge's carriers at 300 K", "program": "The DFT code and BoltzTraP2 26.3.1", "known_error": "We have no test on magnets, whose masses depend strongly on the functional."}, "notes": ["A carrier's mass is the harmonic mean over directions.", "The distance to the next band is the least at one k-point, among the states within 0.1 eV of the edge.", "The masses are averaged over magnetic domains.", "Spin–orbit coupling on its heavy atoms can change the masses markedly.", "The moments are held in their order, which a real crystal may have lost at 300 K. Another order, even of nearly the same energy, can halve or double a heavy mass.", "The remaining notes are on the crystal's structure and ground state.", "Nearly all the compounds of Ra from which the hull is built are copies of like elements' compounds, so a missing competing phase is likelier than usual.", "r²SCAN can choose the wrong magnetic order, or give one to a crystal that really has none."], "caution": "Some of these results are doubtful; see the notes after them.", "structure": {"cell": {"a": 3.925, "b": 4.203, "c": 13.406}, "sites": [["Ra", "4i", 0, 0, 0.3551], ["Cu", "2a", 0, 0, 0], ["O", "2d", 0.5, 0, 0.5], ["O", "4i", 0, 0, 0.1426]], "relaxed_in": "r²SCAN", "starting_structure": "a guess, made by putting other elements into another crystal's structure, with its cell estimated from like compounds, by learned potentials and a fit to DFT's volumes"}, "values": {"electron_mass_mₑ": 1.0, "electron_masses_by_direction_mₑ": {"along b": 0.37, "along c": 4.7, "along a": 45}, "electron_density_of_states_mass_mₑ": 3.2, "effective_density_of_conduction_states_at_300_K_per_cm3": 1.4e+20, "distance_to_the_next_conduction_band_of_its_spin_eV": 1.1, "hole_mass_mₑ": 0.62, "hole_masses_by_direction_mₑ": {"along b": 0.22, "along c": 3.7, "along a": 14}, "hole_density_of_states_mass_mₑ": 1.9, "effective_density_of_valence_states_at_300_K_per_cm3": 6.6e+19, "distance_to_the_next_valence_band_of_its_spin_eV": 0.62}, "ground_state": {"method": "r²SCAN", "program": "dft", "energy_above_hull_meV_per_atom": 0, "magnetic_order": "antiferromagnetic"}, "notes_on_the_results": {"notes": ["The gap of these bands, 0.81 eV, is well under HSE06's, 2.50, but HSE06 can overstate the gaps of such compounds, so either may be the nearer.", "The magnetic cell is twice as large as the crystal's primitive cell. That folds the bands, so the next band can be the same one, brought from another wavevector.", "The remaining notes are on the crystal's structure and ground state.", "Without a U, the gap in r²SCAN of a compound with moments on an open d shell can be several times too narrow."]}, "run_times": {"this_property": ["r²SCAN single point with band energies, 5 runs (12 atoms, 200 k-points, spin-polarised): from 35 s (bands at 92 k-points) to 99 s (bands at 285 k-points) on 16 vCPUs, summing to 6.2 min.", "BoltzTraP2, band interpolation and Boltzmann transport (12 atoms, 4 bands, 611 irreducible k-points): 8 s on 4 vCPUs (AMD EPYC).", "Together these used 99 vCPU-minutes."]}}